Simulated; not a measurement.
{"formula": "GdAg6O8Cl", "space_group": "Fm-3m", "property": "magnetic ground state among collinear orders", "method": {"name": "r²SCAN", "program": "dft", "known_error": "On compounds whose moments are Gd's in our tests, it told rightly whether a magnet has a net moment or is an antiferromagnet in 74 of 88, and gave a net moment to 14 of the 68 antiferromagnets. Its competing phases and elements may have used any of our builds. Put on one zero, their energies agreed within 0.13 meV per atom in nine of ten, but about one magnetic run in fifty ended in another state."}, "notes": ["The moments are spins alone, and a site's is that within a sphere whose radius is about 0.4 of its atom's shortest bond.", "Without a U, r²SCAN can turn an insulating oxide or halide with moments into a metal.", "r²SCAN can choose the wrong magnetic order in a metal."], "caution": "Some of these results are doubtful; see the notes after them.", "values": {"magnetic_order": "ferromagnetic", "kind_of_order_is_decided_in_this_method": false, "net_moment_μB_per_formula_unit": 6.72, "magnetisation_T": 0.32, "site_moments_μB": {"Gd": 6.89}, "spin_polarisation_at_fermi_level_percent": -2, "list_of_orders": [{"order": "parallel spins", "energy_meV_per_magnetic_atom": 0}, {"order": "spins opposed in half of the Gd–Gd pairs at 7.02 Å", "energy_meV_per_magnetic_atom": 3.2}, {"order": "spins opposed in 2/3 of the Gd–Gd pairs at 7.02 Å", "energy_meV_per_magnetic_atom": 3.9}]}, "structure": {"cell": {"a": 9.927}, "sites": [["Ag", "24d", 0, 0.25, 0.25], ["Gd", "4a", 0, 0, 0], ["Cl", "4b", 0.5, 0.5, 0.5], ["O", "32f", 0.1403, 0.1403, 0.1403]], "relaxed_in": "r²SCAN", "starting_structure": "a guess, made by putting other elements into another crystal's structure, and relaxing or resizing it with learned potentials"}, "ground_state": {"method": "r²SCAN", "program": "dft", "energy_above_hull_meV_per_atom": 0}, "notes_on_the_results": {"notes": ["By their coarse meshes of k-points, the list's energies can be several meV off.", "The polarisation is averaged over about 0.1 eV, and is negative since it favours the minority spin.", "The magnetic order is undecided, since the lowest states are too close to rank with confidence. One of them has opposed spins and no net moment, and the values are for another.", "No state is clearly lower than this one, of those found from 18 collinear starts. The list's distances and energies, per Gd, are from rougher runs with fewer k-points, on the structure relaxed from parallel spins. With the full k-points, and relaxed only where that promised a gain, the best other state lies 0.5 meV per Gd lower. That is so slight that parallel spins are shown by convention."]}}